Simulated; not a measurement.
{"property": "wetting of a surface by a metal: the energies of its first pseudomorphic layers", "metal": "Cu", "substrate": "Zn(0001)", "series": ["Whole layers on Zn(0001), by the metal", "Whole layers of Cu, by the substrate"], "slab": "The slab was cut from the bulk crystal, and its lowest 2 atoms are held. Its cell has 8 atoms.", "method": "Plane-wave PAW DFT, with a dipole correction, a 18×18 k-mesh and 0.15 eV of Gaussian smearing, from which the energies are extrapolated to none. r²SCAN+rVV10 (cutoff 450 eV) chose the structures. PBEsol (420 eV), rev-vdW-DF2 (420 eV) and RPBE (420 eV) relaxed those again wherever they give a value, with no wider search. Each of these has its own lattice constant, with r²SCAN+rVV10's c/a. In the DFT code each final energy had a search for lower electronic states with collinear spins, which doesn't try every magnetic order. There is no spin–orbit, zero-point or thermal term, and no vibrations were calculated. The free atom is in each method's lowest state, which needn't be the real atom's.", "search": "Each layer has one atom in the face's smallest cell. It was relaxed from each deep hollow of the best stack so far. Each method then relaxed the best again from a shifted start with no symmetry, while the other places may be saddles. The buried layer began as the first, with its atom and the substrate's top one swapped. The face's smallest cell allows nothing with a longer period, such as a slightly denser or looser layer, a dislocation, a ripple, or an alloy or antiferromagnetic order within a layer, any of which could lie lower. The clean face is unreconstructed too, which favours wetting where the real one reconstructs.", "definitions": "A layer's energy is the best stack's with it less the best without it, for each atom, over the unstrained bulk metal. If the first is negative, a whole layer is lower than large islands on this bare surface, so the metal wets it in equilibrium. If it's positive, this pseudomorphic layer alone doesn't wet.", "known_errors": "This method missed our own mark against measurements. In r²SCAN+rVV10 the first layer's sign gave the observed growth in 29 of 35 pairs, and wrongly said 'wets' in 1 and 'does not wet' in 5, while guessing that metals alone are wetted gets 29. Most of the latter misses are cobalt's. Real growth needn't be in equilibrium, and no nitride or carbide was among those pairs. On twelve of their own faces, metals' layers, which should be zero, were within 0.04 eV of it (about 1% of their cohesive energies). The smallest cell can hold a layer that isn't stable. Growing a stack layer by layer can miss a lower one. ", "layers'_energies_over_the_bulk_metal_eV": {"layer 1": {"r²SCAN+rVV10": 0.43, "PBEsol": 0.39, "rev-vdW-DF2": 0.38, "RPBE": 0.34}, "layer 2": {"r²SCAN+rVV10": -0.01, "PBEsol": -0.01, "rev-vdW-DF2": 0.01, "RPBE": 0.0}, "layer 3": {"r²SCAN+rVV10": 0.02, "PBEsol": 0.02, "rev-vdW-DF2": 0.02, "RPBE": 0.01}}, "agreement_on_the_sign": {"layer 1": "all 4 methods agree", "layer 2": "too close to tell, as a value is within 0.04 eV of zero", "layer 3": "too close to tell, as a value is within 0.04 eV of zero"}, "first_layer's_change_of_the_surface_energy_J_per_m2": {"r²SCAN+rVV10": 1.19, "PBEsol": 1.07, "rev-vdW-DF2": 1.01, "RPBE": 0.87}, "first_layer's_binding_against_free_atoms_eV": {"r²SCAN+rVV10": 3.71, "PBEsol": 3.69, "rev-vdW-DF2": 3.22, "RPBE": 2.7}, "first_layer_buried_under_the_substrate's_top_layer_over_lying_on_it_eV": {"r²SCAN+rVV10": -0.47, "PBEsol": -0.44, "rev-vdW-DF2": -0.4, "RPBE": -0.36}, "free_atom's_unpaired_electrons": {"r²SCAN+rVV10": 1.0, "PBEsol": 1.0, "rev-vdW-DF2": 1.0, "RPBE": 1.0}, "bulk_metal_cohesive_energy_eV": {"r²SCAN+rVV10": 4.14, "PBEsol": 4.08, "rev-vdW-DF2": 3.6, "RPBE": 3.04}, "in_r²SCAN+rVV10": {"surface_cell_ang": [[2.594, 0.0], [1.297, 2.247]], "bulk_metal": "fcc, with a = 3.561 Å", "principal_strains_of_the_layers_percent": {"against its own fcc (111)": [3.0, 3.0]}, "clean_slab": {"work_function_eV": 4.31}, "with 1 layer": {"neighbours_beneath_from_the_first_layer_up": ["3 Zn at 2.57 Å, and straight above Zn at a depth of 4.47 Å"], "top_layer's_other_places_over_this_one_eV": {"3 Zn at 2.59 Å": 0.0}, "bader_charges_from_the_first_layer_up_e": [-0.08], "Hirshfeld_moments_from_the_first_layer_up_muB": [0.0], "top_layer's_d_band_centre_within_-10_to_8_eV_of_the_Fermi_level_eV": -2.58, "work_function_eV": 5.01, "atoms_ang": ["Zn 0.000 0.000 2.000", "Zn 2.594 1.498 4.440", "Zn 0.000 0.000 6.834", "Zn 2.594 1.498 9.264", "Zn 0.000 0.000 11.742", "Zn 2.594 1.498 14.200", "Zn 0.000 0.000 16.635", "Zn 2.594 1.498 19.016", "Cu 3.892 2.247 21.107"]}, "with 2 layers": {"neighbours_beneath_from_the_first_layer_up": ["3 Zn at 2.56 Å, and straight above Zn at a depth of 4.40 Å", "3 Cu at 2.48 Å"], "top_layer's_other_places_over_this_one_eV": {"3 Cu at 2.49 Å, and straight above Zn at a depth of 4.06 Å": 0.0}, "bader_charges_from_the_first_layer_up_e": [-0.02, -0.03], "Hirshfeld_moments_from_the_first_layer_up_muB": [0.0, 0.0], "top_layer's_d_band_centre_within_-10_to_8_eV_of_the_Fermi_level_eV": -2.43, "work_function_eV": 4.89, "atoms_ang": ["Zn 0.000 0.000 2.000", "Zn 2.594 1.498 4.440", "Zn 0.000 -0.001 6.830", "Zn 2.594 1.499 9.259", "Zn 0.000 0.005 11.746", "Zn 2.594 1.506 14.214", "Zn 0.000 0.009 16.630", "Zn 2.594 1.507 18.961", "Cu 3.892 2.255 21.034", "Cu 5.189 3.004 23.016"]}, "with 3 layers": {"neighbours_beneath_from_the_first_layer_up": ["3 Zn at 2.57 Å, and straight above Zn at a depth of 4.43 Å", "3 Cu at 2.50 Å", "3 Cu at 2.49 Å, and straight above Zn at a depth of 6.07 Å"], "top_layer's_other_places_over_this_one_eV": {"3 Cu at 2.50 Å, and straight above Cu at a depth of 4.00 Å": 0.02}, "bader_charges_from_the_first_layer_up_e": [-0.04, 0.03, -0.03], "Hirshfeld_moments_from_the_first_layer_up_muB": [0.0, 0.0, 0.0], "top_layer's_d_band_centre_within_-10_to_8_eV_of_the_Fermi_level_eV": -2.48, "work_function_eV": 4.84, "atoms_ang": ["Zn 0.000 0.000 2.000", "Zn 2.594 1.498 4.440", "Zn 0.000 0.002 6.831", "Zn 2.594 1.501 9.260", "Zn 0.000 0.005 11.746", "Zn 2.594 1.504 14.208", "Zn 0.000 0.008 16.622", "Zn 2.594 1.506 18.962", "Cu 3.892 2.256 21.047", "Cu 5.189 3.005 23.047", "Cu 6.486 3.754 25.034"]}, "with the buried layer": {"top_atoms_ang": ["Zn 2.594 1.498 14.222", "Zn 0.000 0.000 16.587", "Cu 2.594 1.498 18.680", "Zn 3.892 2.247 20.827"]}}, "run_times": ["r²SCAN+rVV10 relaxation of a bulk metal in the DFT code, 2 runs (1 to 2 atoms): 8 to 10 s each on 8 vCPUs (AMD EPYC).", "r²SCAN+rVV10 relaxation of a clean slab (8 atoms): 36 s on 16 vCPUs (AMD EPYC).", "r²SCAN+rVV10 relaxation of whole layers, with the search for lower states, in the DFT code, 8 runs (9 to 11 atoms): 69 to 126 s each on 8 vCPUs (AMD EPYC).", "r²SCAN+rVV10 relaxation of whole layers from a shifted start, with no symmetry, in the DFT code, 4 runs (9 to 11 atoms): 31 to 76 s each on 8 vCPUs (AMD EPYC).", "PBEsol relaxation of a bulk metal in the DFT code, 2 runs (1 to 2 atoms): 7 to 8 s each on 8 vCPUs (AMD EPYC).", "PBEsol relaxation of a clean slab (8 atoms): 5 s on 16 vCPUs (AMD EPYC).", "PBEsol relaxation of whole layers, with the search for lower states, in the DFT code, 4 runs (9 to 11 atoms): 35 to 61 s each on 8 vCPUs (AMD EPYC).", "PBEsol relaxation of whole layers from a shifted start, with no symmetry, in the DFT code, 4 runs (9 to 11 atoms): 26 to 64 s each on 8 vCPUs (AMD EPYC).", "rev-vdW-DF2 relaxation of a bulk metal in the DFT code, 2 runs (1 to 2 atoms): 8 to 12 s each on 8 vCPUs (AMD EPYC).", "rev-vdW-DF2 relaxation of a clean slab (8 atoms): 7 s on 16 vCPUs (AMD EPYC).", "rev-vdW-DF2 relaxation of whole layers, with the search for lower states, in the DFT code, 4 runs (9 to 11 atoms): 52 to 110 s each on 8 vCPUs (AMD EPYC).", "rev-vdW-DF2 relaxation of whole layers from a shifted start, with no symmetry, in the DFT code, 4 runs (9 to 11 atoms): 26 to 59 s each on 8 vCPUs (AMD EPYC).", "RPBE relaxation of a bulk metal in the DFT code, 2 runs (1 to 2 atoms): 6 to 8 s each on 8 vCPUs (AMD EPYC).", "RPBE relaxation of a clean slab (8 atoms): 8 s on 16 vCPUs (AMD EPYC).", "RPBE relaxation of whole layers, with the search for lower states, in the DFT code, 4 runs (9 to 11 atoms): 61 to 115 s each on 8 vCPUs (AMD EPYC, Intel Xeon).", "RPBE relaxation of whole layers from a shifted start, with no symmetry, in the DFT code, 4 runs (9 to 11 atoms): 28 to 59 s each on 8 vCPUs (AMD EPYC).", "r²SCAN+rVV10 single point of a clean slab, with the search for lower states, in the DFT code (8 atoms): 42 s on 16 vCPUs (AMD EPYC).", "r²SCAN+rVV10 states of a free atom in the DFT code (1 atoms): 31 s on 8 vCPUs (AMD EPYC).", "PBEsol single point of a clean slab, with the search for lower states, in the DFT code (8 atoms): 35 s on 16 vCPUs (AMD EPYC).", "PBEsol states of a free atom in the DFT code (1 atoms): 11 s on 8 vCPUs (AMD EPYC).", "rev-vdW-DF2 single point of a clean slab, with the search for lower states, in the DFT code (8 atoms): 24 s on 16 vCPUs (AMD EPYC).", "rev-vdW-DF2 states of a free atom in the DFT code (1 atoms): 23 s on 8 vCPUs (AMD EPYC).", "RPBE single point of a clean slab, with the search for lower states, in the DFT code (8 atoms): 24 s on 16 vCPUs (AMD EPYC).", "RPBE states of a free atom in the DFT code (1 atoms): 11 s on 8 vCPUs (AMD EPYC)."]}